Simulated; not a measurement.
{"series": "Adsorption of SiH4 on monoclinic HfO₂(-111)", "what_changes": "how the surface is ended", "about": "These values are gathered from the members' own records, and the series may have further members that aren't given here. A pair of members is compared in the methods that have both. The methods disagree on it if two put it in opposite orders, each by more than any stated margin, and it's otherwise too close to tell if one is within that margin. Signs are counted likewise. A percentage is null where the mean size is within the margin. Agreement between methods doesn't show that they're right.", "quantities": [{"quantity": "adsorption energy, in eV", "methods_and_checks": ["Plane-wave PAW DFT, with one adsorbate in a periodic slab's cell. A learned potential proposed the poses, r²SCAN+rVV10 relaxed the best, and the other functionals took its lowest structure, which they relaxed again on metals and left as it was elsewhere, so another form may be lower in them. Each value is for the lowest structure found in which the adsorbate stays whole, counted from the clean slab and the free adsorbate, and is negative for binding. A member that reacted in every start, or in effect in its lowest structure, is missing. Reactions weren't searched for and no barrier was calculated, so a member with no remark on a lower product may be only metastable too. Members can also differ in their cell, as each one's coverage shows, and unlike surfaces in their slab's thickness and in how fully they're ended."], "members": [{"member": "bare monoclinic HfO₂(-111)", "note": "0.8 per nm²; Si bonded to the surface's O at 1.73 Å; the search also met a lower product of a reaction, at -0.92 eV in r²SCAN+rVV10; its class is unchecked against measurements", "r²SCAN+rVV10": -0.8, "rev-vdW-DF2": -0.51, "RPBE-D3": -0.36, "HSE06-D3": -0.94, "ωB97M-V": -0.79}, {"member": "chlorinated monoclinic HfO₂(-111), with 2.3 terminal Cl and 6.9 bridging Cl per nm²", "note": "0.8 per nm²; no bond to the surface; its class is unchecked against measurements", "r²SCAN+rVV10": -0.18, "rev-vdW-DF2": -0.18, "RPBE-D3": -0.2, "HSE06-D3": -0.27, "ωB97M-V": -0.23}, {"member": "fluorinated monoclinic HfO₂(-111), with 18.3 F per nm²", "note": "0.8 per nm²; H partly bonded to the surface's Hf at 2.41 Å; counted from a metastable form of the clean slab; its class is unchecked against measurements", "r²SCAN+rVV10": -0.31, "rev-vdW-DF2": -0.22, "RPBE-D3": -0.15, "HSE06-D3": -0.37, "ωB97M-V": -0.34}, {"member": "hydroxylated monoclinic HfO₂(-111), with 2.3 terminal OH and 2.3 bridging OH per nm²", "note": "0.8 per nm²; Si bonded to the surface's O at 1.71 Å; its class is unchecked against measurements", "r²SCAN+rVV10": -0.57, "rev-vdW-DF2": -0.28, "RPBE-D3": -0.11, "HSE06-D3": -0.71, "ωB97M-V": -0.48}, {"member": "hydroxylated monoclinic HfO₂(-111), with 2.3 terminal OH, 2.3 bridging OH and 2.3 H₂O per nm²", "note": "0.8 per nm²; H partly bonded to the surface's Hf at 2.42 Å; its class is unchecked against measurements", "r²SCAN+rVV10": -0.38, "rev-vdW-DF2": -0.29, "RPBE-D3": -0.31, "HSE06-D3": -0.45, "ωB97M-V": -0.41}], "agreement": {"margin": 0.05, "all methods": {"on_each_member's_sign": {"agree": 5, "disagree": 0}, "on_each_pair's_order": {"agree": 5, "disagree": 2, "too_close_to_tell": 3}}, "rev-vdW-DF2 against r²SCAN+rVV10": {"on_each_member's_sign": {"agree": 5, "disagree": 0}, "on_each_pair's_order": {"agree": 8, "disagree": 0, "too_close_to_tell": 2}, "mean_difference": 0.152, "mean_absolute_difference_as_percent_of_the_mean_size": 33.9, "mean_absolute_difference_in_changes_between_members_as_percent_of_their_mean_size": 52.0}, "RPBE-D3 against r²SCAN+rVV10": {"on_each_member's_sign": {"agree": 5, "disagree": 0}, "on_each_pair's_order": {"agree": 5, "disagree": 2, "too_close_to_tell": 3}, "mean_difference": 0.222, "mean_absolute_difference_as_percent_of_the_mean_size": 51.3, "mean_absolute_difference_in_changes_between_members_as_percent_of_their_mean_size": 88.7}, "HSE06-D3 against r²SCAN+rVV10": {"on_each_member's_sign": {"agree": 5, "disagree": 0}, "on_each_pair's_order": {"agree": 10, "disagree": 0}, "mean_difference": -0.1, "mean_absolute_difference_as_percent_of_the_mean_size": 22.3, "mean_absolute_difference_in_changes_between_members_as_percent_of_their_mean_size": 15.3}, "ωB97M-V against r²SCAN+rVV10": {"on_each_member's_sign": {"agree": 5, "disagree": 0}, "on_each_pair's_order": {"agree": 10, "disagree": 0}, "mean_difference": -0.002, "mean_absolute_difference_as_percent_of_the_mean_size": 9.4, "mean_absolute_difference_in_changes_between_members_as_percent_of_their_mean_size": 21.3}}}]}